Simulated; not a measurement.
{"title": "Electromigration barriers: the Rh antisite with a vacancy in RhSi", "crystal": {"formula": "RhSi", "structure": "MnP type", "space group": "Pnma (62)", "r²SCAN conventional cell's edges in Å, and its angles": [5.544, 3.09, 6.379, 90.0, 90.0, 90.0]}, "method": "Plane-wave PAW DFT in our DFT code, in a periodic cell of 96 sites, at the perfect crystal's lattice at 0 K, with no spin–orbit coupling or zero-point energy. The learned potential PET-MAD proposed the starting structures, and gives none of the values. Structures and vibrations are r²SCAN's, without spin, with 0.25 eV of Gaussian smearing and k-points about 0.22 Å⁻¹ apart. Energies are single points on an interpolated mesh that is three times as fine, extrapolated from 0.15 eV of smearing to none, each with a search for lower electronic and magnetic states at 0.34 Å⁻¹. PBEsol and RPBE take those structures, scaled to their own volumes of the crystal. The smooth cutoff's middle is 450 eV in r²SCAN and 360 eV in the others. Each energy is corrected to zero pressure, by r²SCAN's stress and bulk modulus. The vibrations of the saddle of hop 9, the saddle of hop 10, the saddle of hop 11 and the saddle of hop 12 were run separately.", "lab_check": "This method missed its lab check. The main method differed from the measured values of 12 energies of vacancies' formation and migration by 12% on average; 5 elements' activation energies of self-diffusion by 3% on average; 5 elements' diffusion coefficients at high temperatures by a factor of 6.9 on average (all too low); 7 tracers' activation energies in compounds by 27% on average (5 too high); and 4 tracers' diffusion coefficients in compounds by a factor of 110 on average (all too low). Those are in Al, Co, Cu, Mo, MoSi2, Ni2Si, Ni3Al, NiAl, TiAl and W, and we found no firm value for Ru, Rh or Ir. Only the compounds' tracers were outside our limits. Compounds were taken as exactly stoichiometric, though a slight excess of one element can move their energies by more than these misses.", "our_tests": "In r²SCAN, in five or six crystals of high symmetry, cells of over twice the size moved 24 single defects' formation energies by 2% on average (0.13 eV at most), and 10 vacancies' barriers by 2% (0.08 eV). One of those cells' 9 searches for an interstitial missed its lowest form, by 0.2 eV. Denser k-points moved such energies by under 1% on average, and prefactors by up to threefold. A second search, on another potential, repeated 20 of 20 defects' barriers, and VASP's single points differed on 13 by under 1% on average (0.04 eV at most). A search can still miss a lower form or route. ", "about": "As this defect travels it carries 1 Rh atom with it and 2 Si atoms the other way. A migration barrier is the highest saddle of the lowest route found on which the defect advances without end, over the lowest form that has the same atoms, which needn't lie on that route. How much it carries depends on its number too, so the activation energy adds its formation energy, with atoms taken from or given to the bulk. That is an effective energy at 300 °C, with the chemical potentials that the bulk's single defects set at the exact composition. Rates are from classical harmonic transition-state theory, with the forms in equilibrium with each other, and are poor for barriers under about 0.15 eV. All methods use r²SCAN's vibrations of all the free atoms, in which any mode under 1.0 THz counts as that, but for a saddle's unstable one. Diffusion is that of a walk on the listed hops. A hop with no prefactor of its own takes that of r²SCAN's limiting one, and a form with no vibrations of its own takes the entropy of r²SCAN's lowest. The walk's count of parallel paths can be threefold off. The temperatures stand for a working chip, an accelerated test and the hottest step in making its wiring, at zero pressure. The current's force isn't calculated here. Lengths are in Å, volumes in Å³, charges in e and moments in μB. Bader charges are rough, and are left out where the program found their basins unstable.", "search": {"about": "The potential tried hops of near atoms of either element into an empty site, and of two in a chain where one alone fell back. The defect had to stay within about 5 Å across, with at most three further misplaced atoms or empty sites. It sought no saddle over 7 eV. r²SCAN screened the likely hops by single points, and refined the lowest routes by climbing-image elastic bands.", "on the potential": {"forms": 163, "elastic bands": 716}, "in r²SCAN": {"single points": 47, "relaxations": 16, "elastic bands": 16}}, "effective formation energy of its lowest form, eV": {"r²SCAN": 4.87, "PBEsol": 4.76, "RPBE": 4.47, "spread": "0.40 eV, or 8% of their mean size"}, "binding energy of form 1 against its parts far apart (Si vacancy and Rh on Si's site), in eV, positive if bound": {"r²SCAN": 0.52, "PBEsol": 0.49, "RPBE": 0.5}, "supercell": [[0.0, -9.2694, 6.3786], [0.0, 9.2694, 6.3786], [-11.0889, 0.0, -6.3786]], "perfect crystal, in r²SCAN": {"Si": {"mean Bader charge": 0.81, "mean Bader volume": 10.78}, "Rh": {"mean Bader charge": -0.81, "mean Bader volume": 16.6}}, "forms, with energies over each method's lowest": [{"form": 1, "energy, eV": {"r²SCAN": 0.0, "PBEsol": 0.0, "RPBE": 0.0}, "in r²SCAN": {"parts": [{"part": "Si vacancy", "neighbours": {"Rh": "1 at 1.70, 1 at 2.35, 1 at 2.44, 1 at 2.55, 1 at 2.58, 1 at 2.76, 1 at 2.80", "Si": "1 at 2.58"}, "neighbours in the perfect cell": {"Rh": "3 at 2.41, 1 at 2.47, 2 at 2.51", "Si": "2 at 2.66"}, "neighbours' mean Bader charges": {"Rh": -0.7, "Si": 0.84}}, {"part": "Rh on Si's site", "neighbours": {"Si": "1 at 2.36, 1 at 2.49", "Rh": "1 at 2.46, 1 at 2.49, 1 at 2.74, 1 at 2.77, 1 at 2.91, 1 at 2.95"}, "Bader charge": -0.29, "Bader volume": 17.4}], "the parts' distances from each other, from an antisite's lattice site": [2.66], "other atoms far off any site, with that distance": [["Rh", 1.02]], "structure": {"elements, in order": "Si46Rh49", "positions": [[-3.7533, -0.7395, 0.4058], [-4.5016, -2.2899, 3.5169], [-1.0169, -0.7796, 2.6652], [-1.7949, 6.9182, 5.9643], [-4.5588, 6.9476, 3.6959], [-1.046, -0.7902, 9.2329], [-1.7932, 0.6787, 6.0005], [-3.8081, 2.4112, 0.3142], [-4.5315, 0.7885, 3.4996], [-1.0146, 2.3495, 2.8326], [-1.7555, 0.8424, -0.3641], [-3.7984, 2.1992, 6.7624], [-4.5129, -8.4902, 3.5451], [-1.0407, 2.2558, 9.1884], [-1.7313, 3.7758, 6.0717], [-3.7187, -3.6385, 6.7238], [-4.5322, 3.8295, 3.5404], [-1.0035, -3.9075, 9.2693], [-1.759, -5.2894, 5.9984], [-3.7923, 5.3334, 6.7436], [-4.4995, -5.3384, 3.5768], [-1.0251, -3.8706, 2.819], [-7.2862, 3.8834, -0.365], [-9.358, -3.8534, 0.3514], [-10.0517, 3.8524, -2.8097], [-6.5583, -3.8577, 2.8277], [-7.2533, -2.2891, 6.055], [-9.3504, -0.7916, 0.3324], [-10.0671, -2.3155, 3.5519], [-6.5683, -0.7714, 2.827], [-7.3051, 0.7758, -0.3642], [-9.3335, -6.944, 0.3606], [-10.0769, 0.7488, -2.8245], [-6.577, -6.944, 2.8386], [-7.2781, 0.7593, 6.0361], [-9.3348, 2.3026, 0.3671], [-10.0706, 0.7665, 3.5565], [-6.575, 2.3295, 2.8108], [-7.3025, -5.4233, -0.3559], [-9.3194, 5.4094, 0.3665], [-10.0596, 3.8608, 3.553], [-6.5706, 5.4131, 2.8414], [-7.2829, -2.32, -0.3718], [-9.3509, -0.7713, 6.7461], [-10.0926, -2.3357, -2.8469], [-6.5267, 8.5095, 2.8229], [-2.7594, -2.4078, 1.8409], [-2.8022, -0.6833, 4.1214], [-5.5256, -2.3217, 1.2921], [-0.063, -0.8148, 5.0269], [-2.7496, -2.465, 8.6628], [-2.7895, 8.5905, 4.5294], [-5.4978, -2.371, 7.7512], [-0.0254, -0.7691, 11.4628], [-2.7572, 0.962, 1.8343], [-2.7949, 2.2517, 4.5016], [-5.5374, 0.7993, 1.2933], [-0.0258, 2.2794, 5.0865], [-2.723, 0.6584, 8.272], [-2.7931, -6.8912, 4.4664], [-5.5354, 0.8469, 7.7248], [-0.0186, -6.9333, 5.0737], [-2.7497, 3.9318, 1.867], [-2.7902, 5.2037, 4.5528], [-5.5173, 3.8971, 1.2983], [-0.0013, 5.3865, 5.0852], [-2.7501, 3.7986, 8.2926], [-2.7772, -3.7332, 4.4821], [-5.5258, -5.4229, 1.3087], [-0.0137, -3.9008, 5.0426], [-8.3039, -5.3982, 1.9043], [-8.3171, -3.8303, 4.4903], [-11.0725, -5.365, 1.2817], [-5.5465, -3.7882, 5.1048], [-8.3112, -2.3234, 1.891], [-8.3342, -0.7754, 4.4878], [-11.1175, -2.2974, 1.3044], [-5.5467, -0.7744, 5.0465], [-8.3171, -8.502, 1.9004], [-8.3388, 2.3183, -1.8921], [-11.0745, 0.831, -5.1031], [-5.5657, 2.3642, -1.2991], [-8.3067, 0.7494, 1.8969], [-8.3294, 2.3014, 4.4799], [-11.0627, 0.7155, 1.2679], [-5.5616, 2.2649, 5.0951], [-8.2972, 3.8648, 1.8988], [-8.3249, -3.8598, -1.8952], [-11.0641, 3.8153, 1.3021], [-5.5664, 5.3357, 5.1129], [-8.3056, 6.9713, 1.9023], [-8.3335, -0.7825, -1.902], [-11.0807, 6.9021, 1.2465], [-5.555, -0.7208, -1.252], [-2.3413, -1.584, 6.4006]]}}}, {"form": 2, "energy, eV": {"r²SCAN": 0.21, "PBEsol": 0.22, "RPBE": 0.25}, "in r²SCAN": {"parts": ["Si vacancy", {"part": "Rh on Si's site", "moment": 0.32}], "the parts' distances from each other, from an antisite's lattice site": [4.8]}}, {"form": 3, "energy, eV": {"r²SCAN": 0.26, "PBEsol": 0.27, "RPBE": 0.29}, "in r²SCAN": {"parts": ["Si vacancy", "Rh on Si's site"], "the parts' distances from each other, from an antisite's lattice site": [3.62]}}, {"form": 4, "energy, eV": {"r²SCAN": 0.29, "PBEsol": 0.29, "RPBE": 0.31}, "in r²SCAN": {"parts": ["Si vacancy", "Rh on Si's site"], "the parts' distances from each other, from an antisite's lattice site": [3.62]}}, {"form": 5, "energy, eV": {"r²SCAN": 0.33, "PBEsol": 0.37, "RPBE": 0.35}, "in r²SCAN": {"parts": ["Si vacancy", "Rh on Si's site"], "the parts' distances from each other, from an antisite's lattice site": [4.8]}}, {"form": 6, "energy, eV": {"r²SCAN": 0.37, "PBEsol": 0.39, "RPBE": 0.37}, "in r²SCAN": {"parts": ["Si vacancy", "Rh on Si's site"], "the parts' distances from each other, from an antisite's lattice site": [3.71]}}, {"form": 7, "energy, eV": {"r²SCAN": 0.55, "PBEsol": 0.62, "RPBE": 0.57}, "in r²SCAN": {"parts": ["Si vacancy", "Rh on Si's site"], "the parts' distances from each other, from an antisite's lattice site": [2.66], "other atoms far off any site, with that distance": [["Si", 1.68]]}}, {"form": 8, "energy, eV": {"r²SCAN": 0.59, "PBEsol": 0.53, "RPBE": 0.55}, "in r²SCAN": {"parts": ["Si vacancy", "Rh on Si's site"], "the parts' distances from each other, from an antisite's lattice site": [3.71]}}, {"form": 9, "energy, eV": {"r²SCAN": 0.83, "PBEsol": 0.8, "RPBE": 0.8}, "in r²SCAN": {"parts": ["Si vacancy", "Rh on Si's site"], "the parts' distances from each other, from an antisite's lattice site": [3.71], "other atoms far off any site, with that distance": [["Rh", 1.02], ["Rh", 0.66]]}}, {"form": 10, "energy, eV": {"r²SCAN": 0.84, "PBEsol": 0.8, "RPBE": 0.8}, "in r²SCAN": {"parts": ["Si vacancy", "Rh on Si's site"], "the parts' distances from each other, from an antisite's lattice site": [3.62], "other atoms far off any site, with that distance": [["Rh", 1.18]]}}, {"form": 11, "energy, eV": {"r²SCAN": 1.06, "PBEsol": 0.95, "RPBE": 1.0}, "in r²SCAN": {"parts": ["Si vacancy", "Rh on Si's site"], "the parts' distances from each other, from an antisite's lattice site": [3.71], "other atoms far off any site, with that distance": [["Rh", 0.99], ["Rh", 0.75]]}}, {"form": 12, "energy, eV": {"r²SCAN": 1.41, "PBEsol": 1.51, "RPBE": 1.32}, "in r²SCAN": {"parts": ["Si vacancy", "Rh on Si's site"], "the parts' distances from each other, from an antisite's lattice site": [2.66], "other atoms far off any site, with that distance": [["Si", 1.8], ["Rh", 0.86], ["Rh", 0.6]]}}], "hops, with energies likewise": [{"hop": 1, "from form": 1, "to form": 1, "moves": ["Rh goes 0.87 Å along about ⟨100⟩"], "saddle, eV": {"r²SCAN": 0.06, "PBEsol": 0.03, "RPBE": 0.04}}, {"hop": 2, "from form": 7, "to form": 1, "moves": ["Si goes 1.47 Å, from off the sites to Si's site", "Rh goes 1.06 Å, from Si's site to off the sites"], "saddle, eV": {"r²SCAN": 0.8, "PBEsol": 0.88, "RPBE": 0.77}, "r²SCAN Vineyard prefactor from form 1, THz": 1.4}, {"hop": 3, "from form": 6, "to form": 9, "moves": ["Rh goes 1.04 Å along about ⟨121⟩, from Rh's site to off the sites"], "saddle, eV": {"r²SCAN": 0.88, "PBEsol": 0.84, "RPBE": 0.83}}, {"hop": 4, "from form": 3, "to form": 10, "moves": ["Rh goes 1.32 Å along about ⟨102⟩, from Rh's site to off the sites"], "saddle, eV": {"r²SCAN": 0.87, "PBEsol": 0.84, "RPBE": 0.83}}, {"hop": 5, "from form": 11, "to form": 9, "moves": ["Rh goes 1.07 Å, from Si's site to off the sites"], "saddle, eV": {"r²SCAN": 1.11, "PBEsol": 0.99, "RPBE": 1.05}}, {"hop": 6, "from form": 5, "to form": 2, "moves": ["Rh goes 2.18 Å along about ⟨201⟩, from Si's site to Rh's site", "Rh goes 2.08 Å along about ⟨102⟩, from Rh's site to Si's site"], "saddle, eV": {"r²SCAN": 1.09, "PBEsol": 1.01, "RPBE": 0.98}}, {"hop": 7, "from form": 10, "to form": 4, "moves": ["Rh goes 2.13 Å, from Si's site to Rh's site", "Rh goes 1.1 Å along about ⟨10-2⟩, from off the sites to Si's site"], "saddle, eV": {"r²SCAN": 1.12, "PBEsol": 1.09, "RPBE": 1.02}}, {"hop": 8, "from form": 8, "to form": 11, "moves": ["Rh goes 1.44 Å, from Rh's site to off the sites"], "saddle, eV": {"r²SCAN": 1.19, "PBEsol": 1.05, "RPBE": 1.06}}, {"hop": 9, "from form": 2, "to form": 12, "moves": ["Si goes 2.09 Å, from Si's site to off the sites", "Rh goes 1.6 Å, from Si's site to off the sites"], "saddle, eV": {"r²SCAN": 1.46, "PBEsol": 1.51, "RPBE": 1.35}, "r²SCAN Vineyard prefactor from form 1, THz": 15.0}, {"hop": 10, "from form": 1, "to form": 6, "moves": ["Si goes 3.54 Å, from Si's site to Si's site"], "saddle, eV": {"r²SCAN": 1.45, "PBEsol": 1.6, "RPBE": 1.41}, "r²SCAN Vineyard prefactor from form 1, THz": 1.3}, {"hop": 11, "from form": 8, "to form": 3, "moves": ["Si goes 2.5 Å, from Si's site to Si's site"], "saddle, eV": {"r²SCAN": 1.47, "PBEsol": 1.47, "RPBE": 1.38}, "r²SCAN Vineyard prefactor from form 1, THz": 8.0}, {"hop": 12, "from form": 12, "to form": 1, "moves": ["Si goes 1.9 Å, from off the sites to Si's site"], "saddle, eV": {"r²SCAN": 1.45, "PBEsol": 1.58, "RPBE": 1.38}, "r²SCAN Vineyard prefactor from form 1, THz": 6.4}, {"hop": 13, "from form": 4, "to form": 5, "moves": ["Si goes 2.54 Å, from Si's site to Si's site"], "saddle, eV": {"r²SCAN": 1.51, "PBEsol": 1.49, "RPBE": 1.44}, "r²SCAN Vineyard prefactor from form 1, THz": 13.0}], "directions": {"along a": {"the hops in one period of r²SCAN's route, each in some orientation and sense": [13, 6, 9, 12, 10, 3, 5, 8, 11, 4, 7, 13, 6, 9, 12, 10, 3, 5, 8, 11, 4, 7], "limiting hop": {"r²SCAN": 13, "PBEsol": 10, "RPBE": 13}, "migration barrier, eV": {"r²SCAN": 1.51, "PBEsol": 1.6, "RPBE": 1.44, "spread": "0.17 eV, or 11% of their mean size"}, "activation energy, with its formation, eV": {"r²SCAN": 6.38, "PBEsol": 6.36, "RPBE": 5.91, "spread": "0.47 eV, or 8% of their mean size"}, "r²SCAN migration volume": 1.7, "r²SCAN barrier in the fixed cell, with the structures' own k-points and smearing, eV": {"our DFT code": 1.49, "VASP's single points on our DFT code's structures": 1.49}, "rates": {"r²SCAN unstable mode, i THz": 5.5, "r²SCAN Vineyard prefactor from form 1, in the fixed cell, THz": 13.0, "prefactor with thermal expansion, as used, THz": 27.0, "prefactor in a method with another limiting hop or lowest form, from r²SCAN's vibrations of those, with thermal expansion, as used, THz": {"PBEsol": 19.0}, "log10 of the passages over one such saddle each way, per second, over the number of defects in the lowest form": {"100 °C": {"r²SCAN": -7.0, "PBEsol": -8.4, "RPBE": -6.0, "spread": 2.4}, "300 °C": {"r²SCAN": 0.2, "PBEsol": -0.8, "RPBE": 0.8, "spread": 1.6}, "400 °C": {"r²SCAN": 2.1, "PBEsol": 1.3, "RPBE": 2.7, "spread": 1.4}}}, "log10 of the defect's own diffusion coefficient at 300 °C, in cm²/s": {"r²SCAN": -15.4, "PBEsol": -16.2, "RPBE": -14.7}, "limiting saddle, in r²SCAN": {"moving atoms": [{"element": "Si", "off the straight line": 0.16, "neighbours": {"Rh": "2 at 2.23, 1 at 2.72", "Si": "1 at 2.45, 1 at 2.62"}, "Bader charge": 1.05, "Bader volume": 12.5}], "structure": {"elements, in order": "Si46Rh49", "positions": [[-3.7831, -0.7527, 0.3812], [-4.4448, -2.3186, 3.5909], [-1.0016, -0.7312, 2.7776], [-1.7541, 6.9755, 6.0526], [-3.7439, -0.8649, 6.7273], [-4.5177, 6.9687, 3.5962], [-1.7191, 0.7589, 6.0394], [-3.8102, 2.3546, 0.3448], [-4.5605, 0.8085, 3.524], [-1.0245, 2.3772, 2.8386], [-1.7476, 0.7835, -0.3341], [-3.8058, 2.265, 6.727], [-4.4998, -8.5261, 3.5352], [-1.0118, 2.1778, 9.1871], [-1.7274, 3.8823, 6.0237], [-3.7633, -3.7307, 6.7185], [-4.5296, 3.881, 3.5493], [-1.0343, -3.8889, 9.2177], [-1.7474, -5.4221, 6.0137], [-3.7813, 5.3859, 6.7887], [-4.5579, -5.452, 3.5179], [-1.0202, -3.9218, 2.7786], [-7.2806, 3.8739, -0.3618], [-9.3503, -3.8436, 0.3367], [-10.0547, 3.9727, -2.8227], [-6.5753, -3.8441, 2.8397], [-7.3123, -2.3184, 6.0126], [-9.3432, -0.7918, 0.3261], [-11.1342, -1.6881, 3.2709], [-6.5775, -0.7918, 2.8516], [-7.3012, 0.775, -0.3661], [-9.3242, -6.926, 0.3538], [-10.0474, 0.8494, -2.8509], [-6.5633, -6.9661, 2.8133], [-7.2812, 0.7647, 6.0207], [-9.3477, 2.2675, 0.3659], [-10.074, 0.692, 3.5329], [-6.5636, 2.3303, 2.8071], [-7.3005, -5.4048, -0.3688], [-9.3511, 5.4219, 0.3531], [-10.0445, 3.7822, 3.5069], [-6.5706, 5.4201, 2.8427], [-7.2902, -2.3155, -0.3463], [-9.3076, -0.7836, 6.8012], [-10.1362, -2.3314, -2.7595], [-6.5811, 8.4894, 2.8407], [-2.74, -2.3087, 1.9284], [-2.8132, -0.538, 4.3526], [-5.5118, -2.3126, 1.3137], [-0.0134, -0.6066, 5.0023], [-2.7305, -2.3272, 8.4566], [-2.7767, 8.5151, 4.5523], [-5.5342, -2.3052, 7.6901], [-0.0046, -0.6953, 11.6424], [-2.7597, 0.8691, 1.8658], [-2.796, 2.3677, 4.4826], [-5.5301, 0.7693, 1.2932], [-0.0151, 2.3897, 5.0737], [-2.7493, 0.7507, 8.2198], [-2.7943, -7.0105, 4.462], [-5.5255, 0.7282, 7.671], [-0.0129, -7.0141, 5.0702], [-2.7544, 3.9361, 1.871], [-2.8024, 5.3844, 4.5277], [-5.5135, 3.9047, 1.2914], [-0.0389, 5.5292, 5.0517], [-2.7472, 3.7491, 8.2389], [-2.8183, -4.105, 4.3429], [-5.5336, -5.4148, 1.2916], [-0.0256, -4.0654, 5.003], [-8.301, -5.3629, 1.9011], [-8.3211, -3.9119, 4.5226], [-11.0712, -5.355, 1.2771], [-5.5381, -3.8597, 5.0841], [-8.3112, -2.3077, 1.8676], [-8.3281, -0.7182, 4.5291], [-11.0693, -2.3305, 1.1344], [-5.5372, -0.7801, 5.0871], [-8.2898, -8.4635, 1.9056], [-8.3327, 2.3381, -1.8963], [-11.0608, 0.8757, -5.0551], [-5.5667, 2.3042, -1.2947], [-8.2778, 0.7381, 1.9039], [-8.3304, 2.3003, 4.4767], [-11.0209, 0.6725, 1.274], [-5.5678, 2.3233, 5.0872], [-8.2891, 3.8421, 1.8847], [-8.3341, -3.8663, -1.8875], [-11.0569, 3.7932, 1.2808], [-5.5591, 5.4114, 5.1055], [-8.3256, 6.9262, 1.9357], [-8.3359, -0.7695, -1.8941], [-11.0831, 6.9196, 1.3276], [-5.5642, -0.7604, -1.2795], [-1.9731, -2.3242, 5.945]]}}}, "along b": {"the hops in one period of r²SCAN's route, each in some orientation and sense": [2, 1, 2, 2, 1, 2], "limiting hop": {"r²SCAN": 2, "PBEsol": 2, "RPBE": 2}, "migration barrier, eV": {"r²SCAN": 0.8, "PBEsol": 0.88, "RPBE": 0.77, "spread": "0.11 eV, or 13% of their mean size"}, "activation energy, with its formation, eV": {"r²SCAN": 5.67, "PBEsol": 5.64, "RPBE": 5.25, "spread": "0.43 eV, or 8% of their mean size"}, "r²SCAN migration volume": 4.3, "r²SCAN barrier in the fixed cell, with the structures' own k-points and smearing, eV": {"our DFT code": 0.77, "VASP's single points on our DFT code's structures": 0.76}, "rates": {"r²SCAN unstable mode, i THz": 2.4, "r²SCAN Vineyard prefactor from form 1, in the fixed cell, THz": 1.4, "prefactor with thermal expansion, as used, THz": 8.7, "log10 of the passages over one such saddle each way, per second, over the number of defects in the lowest form": {"100 °C": {"r²SCAN": 2.1, "PBEsol": 1.1, "RPBE": 2.5, "spread": 1.4}, "300 °C": {"r²SCAN": 5.9, "PBEsol": 5.2, "RPBE": 6.1, "spread": 0.9}, "400 °C": {"r²SCAN": 6.9, "PBEsol": 6.3, "RPBE": 7.1, "spread": 0.8}}}, "log10 of the defect's own diffusion coefficient at 300 °C, in cm²/s": {"r²SCAN": -10.4, "PBEsol": -11.0, "RPBE": -10.1}, "limiting saddle, in r²SCAN": {"moving atoms": [{"element": "Si", "off the straight line": 0.04, "neighbours": {"Rh": "1 at 2.20, 1 at 2.30, 1 at 2.41, 2 at 2.49, 1 at 2.68, 1 at 2.80", "Si": "1 at 2.74"}, "Bader charge": 1.18, "Bader volume": 10.6}, {"element": "Rh", "off the straight line": 0.25, "neighbours": {"Si": "1 at 2.20, 1 at 2.44", "Rh": "2 at 2.52, 1 at 2.58, 1 at 2.61, 1 at 2.86, 1 at 2.98"}, "Bader charge": -0.65, "Bader volume": 16.9}], "structure": {"elements, in order": "Si46Rh49", "positions": [[-3.795, -0.7358, 0.356], [-4.5566, -2.3239, 3.5062], [-1.7804, 6.976, 5.9416], [-3.7909, -0.7729, 6.7543], [-4.4995, 6.9484, 3.5852], [-1.0128, -0.7177, 9.2065], [-1.7321, 0.7083, 5.9974], [-3.8141, 2.337, 0.3633], [-4.5051, 0.7723, 3.5224], [-1.0209, 2.1851, 2.8533], [-1.76, 0.8041, -0.3525], [-3.7785, 2.3128, 6.7298], [-4.5113, -8.4758, 3.5585], [-1.0124, 2.4472, 9.1817], [-1.7274, 3.8519, 6.0312], [-3.8076, -3.8549, 6.7557], [-4.5174, 3.8552, 3.5554], [-0.9939, -3.8997, 9.208], [-1.7733, -5.3877, 6.0455], [-3.7663, 5.3898, 6.7488], [-4.4961, -5.3919, 3.5426], [-1.1586, -2.2447, 3.4366], [-7.3098, 3.8777, -0.3643], [-9.3217, -3.8962, 0.4981], [-10.0893, 3.784, -2.8123], [-6.585, -3.8717, 2.8079], [-7.2578, -2.2958, 5.9417], [-9.3372, -0.7775, 0.3933], [-10.1044, -2.29, 3.6151], [-6.5738, -0.7535, 2.8031], [-7.3113, 0.7724, -0.3664], [-9.3723, -6.9943, 0.3638], [-10.1234, 0.598, -2.8771], [-6.5635, -6.9766, 2.8542], [-7.2783, 0.7773, 6.0103], [-9.354, 2.3986, 0.3879], [-10.0727, 0.859, 3.5083], [-6.582, 2.3457, 2.8203], [-7.2689, -5.4918, -0.2805], [-9.3687, 5.4748, 0.3263], [-10.1183, 4.0415, 3.5512], [-6.5641, 5.4411, 2.8748], [-7.3279, -2.3307, -0.3587], [-9.3675, -0.7191, 6.6643], [-12.8194, -2.3357, -0.2675], [-6.5539, 8.5038, 2.8635], [-2.7875, -2.2861, 1.8078], [-2.7994, -0.8482, 4.5084], [-5.5594, -2.3159, 1.2814], [0.0036, -0.8474, 5.135], [-2.7381, -2.3174, 8.3016], [-2.7943, 8.5572, 4.4553], [-5.4897, -2.2969, 7.6711], [-0.033, -0.5979, 11.4189], [-2.7665, 0.8435, 1.8475], [-2.7864, 2.2727, 4.4751], [-5.5519, 0.7905, 1.2839], [-0.021, 2.2162, 5.0855], [-2.7433, 0.7847, 8.2603], [-2.786, -6.898, 4.4679], [-5.5152, 0.7663, 7.676], [-0.0283, -6.8568, 5.0446], [-2.7619, 3.8551, 1.8966], [-2.7679, 5.3651, 4.4685], [-5.5382, 3.8961, 1.2972], [-0.013, 5.3185, 5.0589], [-2.7558, 3.806, 8.2295], [-2.8019, -3.7802, 4.5088], [-5.528, -5.4321, 1.3118], [-0.0409, -3.931, 5.3748], [-8.303, -5.5074, 1.9428], [-8.3439, -3.8615, 4.4738], [-11.0821, -5.5291, 1.3531], [-5.5691, -3.8735, 5.0793], [-8.3196, -2.2958, 1.9356], [-8.3377, -0.7156, 4.4565], [-11.0683, -2.2863, 1.3691], [-5.5537, -0.7507, 5.0698], [-8.2781, -8.5464, 1.9018], [-8.3472, 2.2953, -1.8723], [-11.031, 0.757, -5.121], [-5.566, 2.3364, -1.2876], [-8.3107, 0.8287, 1.8802], [-8.3493, 2.3204, 4.4853], [-11.0661, 0.8281, 1.2922], [-5.5578, 2.3083, 5.0893], [-8.2868, 4.002, 1.9273], [-8.267, -4.0092, -1.7236], [-11.0137, 3.9615, 1.2802], [-5.5249, 5.387, 5.0998], [-8.2084, 7.0627, 1.7413], [-8.3528, -0.7555, -1.8658], [-10.1247, 6.4638, 3.2802], [-5.5643, -0.7652, -1.2869], [0.0128, -2.2066, 1.0257]]}}}, "along c": {"the hops in one period of r²SCAN's route, each in some orientation and sense": [13, 6, 9, 12, 1, 12, 9, 6, 13, 7, 4, 11, 8, 5, 3, 10, 1, 10, 3, 5, 8, 11, 4, 7], "limiting hop": {"r²SCAN": 13, "PBEsol": 10, "RPBE": 13}, "energies and rates": "the same as along a", "log10 of the defect's own diffusion coefficient at 300 °C, in cm²/s": {"r²SCAN": -15.2, "PBEsol": -16.0, "RPBE": -14.6}}}, "for reference, copper's vacancy, calculated alike": {"migration barrier, eV": {"r²SCAN": 0.81, "PBEsol": 0.82, "RPBE": 0.69}, "activation energy, with its formation, eV": {"r²SCAN": 1.96, "PBEsol": 2.07, "RPBE": 1.68}}, "doubts": ["Some of these results are doubtful; see the notes after them."], "notes_on_the_results": {"doubts": ["The potential's search left paths untried or unsettled that might be lower."]}, "run_times": ["r²SCAN relaxation of the crystal, and its stresses in each functional, in our DFT code (8 atoms): 112 s on 16 vCPUs (AMD EPYC).", "r²SCAN relaxation in our DFT code (96 atoms): 14 s on 16 vCPUs (AMD EPYC).", "r²SCAN single point, with a search for lower electronic states, in our DFT code (96 atoms): 958 s on 16 vCPUs (AMD EPYC).", "PBEsol single point, with a search for lower electronic states, in our DFT code, 26 runs (95 to 96 atoms): 12 to 25 s each on one H200.", "RPBE single point, with a search for lower electronic states, in our DFT code, 26 runs (95 to 96 atoms): 13 to 25 s each on one H200.", "r²SCAN vibrations in our DFT code, 5 runs (95 to 96 atoms): 21 to 964 s each on one H200.", "search for forms and paths on a learned potential (95 atoms): 10,635 s on 16 vCPUs (AMD EPYC).", "r²SCAN single points on proposed structures in our DFT code, 8 runs (95 atoms): 14 to 21 s each on one H200.", "r²SCAN relaxation in our DFT code, 15 runs (95 atoms): 9 to 19 s each on one H200.", "r²SCAN relaxation in our DFT code (95 atoms): 13 s on one H100.", "r²SCAN climbing-image elastic band in our DFT code, 14 runs (95 atoms): 25 to 61 s each on one H200.", "r²SCAN climbing-image elastic band in our DFT code, 2 runs (95 atoms): 38 to 48 s each on one H100.", "r²SCAN single point, with a search for lower electronic states, in our DFT code, 25 runs (95 atoms): 43 to 66 s each on one H200."]}